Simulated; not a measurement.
{"film": "amorphous In–Ga–Sn oxide (In:Ga:Sn = 4:1:1)", "defect": "an oxygen vacancy", "series": "Oxygen vacancies in amorphous In–Ga–Sn oxide (In:Ga:Sn = 4:1:1), from site to site", "method": "Plane-wave PAW DFT in our DFT code, at the one k-point (¼, ¼, ¼) and at the film's own fixed lattice. r²SCAN found the structures, with the middle of a smooth cutoff at 330 eV in the searches and then at 540 eV. HSE06, DD-PBE0 and HISS are single points at those structures, at 510 eV. DD-PBE0 has 1/ε∞ = 0.254 of exact exchange, by the film's calculated ε∞, and HISS is a double range-separated hybrid. An even number of electrons was relaxed without spin, and then tested for a lower magnetic state in r²SCAN, but in the hybrids only at saddles with a narrow gap. \"HSE06, relaxed\" is no single point, but has each structure converged again in HSE06. At each charge DFT relaxed starting structures about the site, and for a full shell that stayed there a learned potential proposed more. The lowest form at the site was taken, which needn't be the lowest in the cell. Where hops were searched, it then settled, step by step, into any lower minimum that it reaches with its electrons kept, either over less than 0.2 eV or, if that minimum is no hop away, by a way no higher than its lowest hop. Values are for the settled form unless they say otherwise. A vacancy lies at that O site of the perfect film which is left over when all O are matched to those by the least movement, so it can move while trapped electrons stay on some of the same metals. An ionised one often settles at another site, and its main level then includes that move. Annealing, which wasn't done, would let an ionised one find lower sites and the glass close up further about it, and so raise its levels. Where no other start held two electrons, some moved metals or an O by 1 to 3 Å to make room for them, and how fast such a form arises is unknown. A hop moves an O or H by over 1.5 Å to another site, or changes what an H is bonded to. It keeps any trapped electrons at every minimum and saddle on its way, and in r²SCAN has a barrier back of at least 0.15 eV. Its barrier is r²SCAN's highest saddle over the start, with no zero-point energy or correction for images. Where it has several, those within 0.1 eV of that one were tested too, and some lower ones, as where its prefactor is large. Its rate adds the waiting time over any of them that lengthens the wait by a quarter or more in some method. An untested one may still be the slowest. A rate is along that one way, and counts no time in any minimum but the start. A hop's end may fall further. A single hop may be undone, so these aren't the activation energies of diffusion. Climbing-image nudged elastic bands (NEBs) ran towards the likeliest neighbouring minima. A saddle was sought at each hump, and any that converged was relaxed down both sides, until saddles, or NEBs with no hump, joined the two ends, or a few rounds had run. The lowest hops found are given, with each sort of end in turn. Rates are from harmonic transition-state theory with quantum modes and no thermal expansion, times Skodje and Truhlar's tunnelling factor for a parabolic barrier. A prefactor is one saddle's rate divided by exp(−barrier/kT), so it includes the zero-point energy, which the barrier leaves out. Every method's rate has r²SCAN's prefactor, in which any other mode within 15 cm⁻¹ of zero counts as 15. The modes are the whole cell's, at the lower cutoff. Structures and charges are r²SCAN's. A metal counts as bonded to O and to H within 2.65 and 2.45 Å for In, 2.35 and 2.2 Å for Ga and 2.6 and 2.35 Å for Sn. A bond to O is broken or made if it passes that by 0.15 Å on both sides. Coordinates are in Å from the O, the vacant site, the H or the middle of two H.", "film's_making": "The film is modelled by 6 cubic and periodic cells of 155 atoms, with no surface and no hydrogen of their own. They're fully oxidised (In at +3, Ga at +3, Sn at +4), so no cation dopes them, and they have no carriers. A learned potential cooled each from a melt, at 30 K/ps from 1,900 to 700 K, at no pressure. Its cations began mixed at random, and cells so small can't show whether they would separate. r²SCAN relaxed the cells to zero pressure, though a cube keeps a shear stress, mostly of 1 to 2 GPa, and aged them: it put a vacancy (neutral, and +2) or a proton at each O, or a hydride beside each metal atom, relaxed, undid that and relaxed again, and kept forms that were over 0.04 eV lower with no O–O or metal–metal bond. A wider search can still find lower ones. A sputtered or ALD film isn't made so, and its structure may differ.", "known_errors": "A random sample of defects was repeated, across some tens of amorphous oxides of In or Sn with various other cations. At the same structures, 55 r²SCAN barriers differed in VASP by 0.04 eV (root mean square; 5% of their mean). Against the RPA at the same structures, 227 barriers differed by 14% of their mean in r²SCAN, 8% in HSE06, 7% in DD-PBE0 and 18% in HISS (root mean squares). On average r²SCAN's were 7% lower, and HISS's 7% higher. The following tests are of the same methods in amorphous In–Ga–Zn oxides, and not in this film. At 34 sites r²SCAN's search was repeated with twice the effort and another seed. Of their 50 lowest barriers, 37 stayed within 0.05 eV. The rest moved by a median of 24%, and three several-fold, mostly as the defect began in another form. At the full cutoff and with opposite finite differences, 12 hops' r²SCAN prefactors moved by 0.08 of a decade (root mean square; 20%), but the harmonic approximation itself wasn't tested. Converged again in cells eight times as large, in r²SCAN at the lower cutoff, 61 barriers moved by 0.10 eV (root mean square; 12% of their mean), and most where the defect rearranges the film widely. Nine more had saddles whose filled level lay over r²SCAN's conduction edge or within 0.3 eV of it, and at least four of those ionised. Even with their electrons kept at the defect, the nine fell by 25% on average (17% in HSE06 at those structures), and two by over 75%. ", "lab_check": "Nothing that this method gives for defects in this film has been checked against measurements. Against six measured amorphous oxides with Sn or Mg, HSE06's gaps were on average 31% too narrow, and HISS's and DD-PBE0's 12 and 15% off (root mean squares). What follows is of the same method in oxides of In, Ga and Zn alone. We found no measured barrier or rate that is known to be this defect's, so these values are unchecked. Models of films' anneals and transistors' drift that were built on like calculations have missed their tests against measurements.", "cell": {"atoms": "In40 Ga10 Sn10 O95", "side_Å": 12.66, "film's_density_g/cm³": 6.61}, "site": "cell 5, site 91 (In2Sn2), an O that was chosen at random, apart from its cell's others", "charges": [{"charge": "+2", "start": {"vacant_O_site_in_the_perfect_film,_which_isn't_the_chosen_one": {"its_metals_(and_how_many_O_each_has)": "Ga at 1.91 Å (5 O), In at 2.15 Å (6 O), In at 2.22 Å (6 O), In at 2.28 Å (6 O)", "Bader_charge_e": -1.29, "electron's_potential_energy_over_the_mean_at_O_eV": 0.45}}, "search": "30 relaxations at neighbouring places, 76 NEBs and 72 saddles", "hops": [{"hop": "the vacancy moves", "saddles_on_the_way": 3, "film's_change": {"furthest_move": "O by 2.48 Å", "move_over_0.5_Å": "19 O, 4 Ga, 4 In and 1 Sn", "bonds_broken": "10 In–O, 4 Ga–O and 3 Sn–O", "bonds_made": "12 In–O, 2 Ga–O and 1 Sn–O"}, "saddle": {"its_unstable_mode_moves_most": "O", "moving_O's_metals": "In at 2.07 Å (5 O), Sn at 2.08 Å (6 O), In at 2.21 Å (5 O)", "atoms_within_3.5_Å_of_the_moving_O_xyz": "O 0.00 0.00 0.00; In -1.37 1.08 1.11; Sn 1.81 0.62 0.81; In -0.25 -1.31 -1.76; O 0.90 -0.26 2.40; O 1.07 -2.42 -0.69; O 0.96 2.48 0.70; O -2.02 1.59 -1.03; O 2.51 0.48 -1.08; In 0.97 -2.33 1.47; O 0.10 0.44 -2.91; O -2.75 -0.38 1.28; Sn -0.47 2.36 -1.99; O -2.30 -1.50 -1.54; O 2.81 -1.28 0.90", "imaginary_wavenumber_cm⁻¹": 77}, "end": {"metals_about_the_emptied_site": "InGaSn"}, "end_over_the_start_eV": {"r²SCAN": 0.07, "HSE06": -0.09, "DD-PBE0": -0.11, "HISS": -0.38, "HSE06, relaxed": -0.07}, "barrier_eV": {"r²SCAN": 1.12, "HSE06": 1.02, "DD-PBE0": 1.01, "HISS": 0.86, "HSE06, relaxed": 1.03}, "barrier's_range_across_methods": {"eV": 0.26, "percent_of_their_mean": 26}, "zero-point_change_eV": 0.06, "other_saddles_that_slow_it": [{"over_r²SCAN's_highest_eV": {"r²SCAN": -0.03, "HSE06": -0.08, "DD-PBE0": -0.08, "HISS": -0.13}, "imaginary_wavenumber_cm⁻¹": 62, "zero-point_change_eV": 0.09, "prefactor_THz": {"100 °C": 0.046, "250 °C": 0.074, "400 °C": 0.091}}], "rates": {"100 °C": {"prefactor_THz": 0.034, "log10_of_the_rate_per_second": {"r²SCAN": -4.8, "HSE06": -3.2, "DD-PBE0": -3.1, "HISS": -1.1, "HSE06, relaxed": -3.3}, "range_in_decades": 3.7}, "250 °C": {"prefactor_THz": 0.045, "log10_of_the_rate_per_second": {"r²SCAN": -0.3, "HSE06": 0.8, "DD-PBE0": 0.9, "HISS": 2.4, "HSE06, relaxed": 0.7}, "range_in_decades": 2.7}, "400 °C": {"prefactor_THz": 0.052, "log10_of_the_rate_per_second": {"r²SCAN": 2.2, "HSE06": 3.0, "DD-PBE0": 3.1, "HISS": 4.2, "HSE06, relaxed": 3.0}, "range_in_decades": 2.1}}, "notes": ["Its rates count the other saddle given too, while the barrier and the prefactor beside them are those of r²SCAN's highest alone. A height over it is from single points at both saddles, as the search left them, with spin tested only at a narrow gap. Relaxed HSE06 takes HSE06's."]}, {"hop": "the vacancy moves", "saddles_on_the_way": 4, "at_the_highest": "a rearrangement on the way", "film's_change": {"furthest_move": "O by 1.51 Å", "move_over_0.5_Å": "18 O, 4 Ga, 1 Sn and 2 In", "bonds_broken": "6 In–O, 5 Ga–O and 3 Sn–O", "bonds_made": "4 In–O, 3 Ga–O and 1 Sn–O"}, "saddle": {"its_unstable_mode_moves_most": "O", "moving_O's_metals": "In at 2.10 Å (5 O), Ga at 2.17 Å (5 O), In at 2.24 Å (6 O), Sn at 2.49 Å (6 O)", "atoms_within_3.5_Å_of_the_moving_O_xyz": "O 0.00 0.00 0.00; In 0.24 -0.34 -2.05; Ga -2.07 -0.64 -0.05; In -0.35 1.98 0.99; Sn 1.54 -1.59 1.14; O 0.62 -0.39 2.43; O -1.71 -1.11 -1.76; O -1.71 -1.89 1.28; O 1.81 1.15 -1.89; O -2.68 1.05 -0.19; O 0.60 -2.89 -0.06; O -0.87 2.90 -0.95; O 1.79 2.40 1.08; O 2.95 -0.11 1.29; In 3.09 1.43 -0.21; O -0.77 1.25 -3.10; Ga -2.31 1.84 -1.86", "imaginary_wavenumber_cm⁻¹": 77}, "end": {"metals_about_the_emptied_site": "In2Sn"}, "end_over_the_start_eV": {"r²SCAN": 0.95, "HSE06": 0.73, "DD-PBE0": 0.72, "HISS": 0.45, "HSE06, relaxed": 0.74}, "barrier_eV": {"r²SCAN": 1.14, "HSE06": 0.96, "DD-PBE0": 0.96, "HISS": 0.75, "HSE06, relaxed": 0.97}, "barrier's_range_across_methods": {"eV": 0.39, "percent_of_their_mean": 41}, "zero-point_change_eV": 0.1, "rates": {"100 °C": {"prefactor_THz": 0.0078, "log10_of_the_rate_per_second": {"r²SCAN": -5.5, "HSE06": -3.1, "DD-PBE0": -3.0, "HISS": -0.2, "HSE06, relaxed": -3.2}, "range_in_decades": 5.2}, "250 °C": {"prefactor_THz": 0.013, "log10_of_the_rate_per_second": {"r²SCAN": -0.8, "HSE06": 0.8, "DD-PBE0": 0.9, "HISS": 2.9, "HSE06, relaxed": 0.8}, "range_in_decades": 3.7}, "400 °C": {"prefactor_THz": 0.016, "log10_of_the_rate_per_second": {"r²SCAN": 1.7, "HSE06": 3.0, "DD-PBE0": 3.1, "HISS": 4.6, "HSE06, relaxed": 2.9}, "range_in_decades": 2.9}}}, {"hop": "the vacancy moves", "saddles_on_the_way": 3, "film's_change": {"furthest_move": "O by 2.35 Å", "move_over_0.5_Å": "8 O, 1 Sn and 1 In", "bonds_broken": "5 In–O, 2 Ga–O and 2 Sn–O", "bonds_made": "6 In–O and 1 Ga–O"}, "saddle": {"its_unstable_mode_moves_most": "Ga", "moving_O's_metals": "Ga at 1.87 Å (4 O), Sn at 2.01 Å (6 O)", "atoms_within_3.5_Å_of_the_moving_O_xyz": "O 0.00 0.00 0.00; Ga -1.02 -0.69 -1.40; Sn 0.31 -0.78 1.82; Ga 2.40 0.80 0.12; O 2.36 -0.52 1.38; O 0.17 1.03 2.63; O 0.19 -1.99 -2.01; O -2.75 -0.54 -0.71; O 2.40 0.45 -1.65; O 0.86 -2.68 0.90; Ga 1.80 -1.12 -2.23; O 1.83 2.47 0.35; O -1.35 0.41 -2.89; O -1.29 -1.69 2.63; In 0.13 2.95 1.80", "imaginary_wavenumber_cm⁻¹": 41}, "end": {"metals_about_the_emptied_site": "Ga2Sn"}, "end_over_the_start_eV": {"r²SCAN": 0.43, "HSE06": 0.34, "DD-PBE0": 0.33, "HISS": 0.18, "HSE06, relaxed": 0.34}, "barrier_eV": {"r²SCAN": 1.21, "HSE06": 1.07, "DD-PBE0": 1.06, "HISS": 0.85, "HSE06, relaxed": 1.07}, "barrier's_range_across_methods": {"eV": 0.35, "percent_of_their_mean": 34}, "zero-point_change_eV": 0.1, "rates": {"100 °C": {"prefactor_THz": 0.0074, "log10_of_the_rate_per_second": {"r²SCAN": -6.4, "HSE06": -4.5, "DD-PBE0": -4.5, "HISS": -1.7, "HSE06, relaxed": -4.6}, "range_in_decades": 4.8}, "250 °C": {"prefactor_THz": 0.012, "log10_of_the_rate_per_second": {"r²SCAN": -1.5, "HSE06": -0.2, "DD-PBE0": -0.1, "HISS": 1.9, "HSE06, relaxed": -0.2}, "range_in_decades": 3.4}, "400 °C": {"prefactor_THz": 0.015, "log10_of_the_rate_per_second": {"r²SCAN": 1.1, "HSE06": 2.2, "DD-PBE0": 2.2, "HISS": 3.8, "HSE06, relaxed": 2.2}, "range_in_decades": 2.6}}}]}, {"charge": "0", "start": {"vacant_O_site_in_the_perfect_film": {"its_metals_(and_how_many_O_each_has)": "In at 2.06 Å (5 O), Sn at 2.11 Å (6 O), In at 2.20 Å (7 O), Sn at 2.58 Å (6 O)", "Bader_charge_e": -1.29, "electron's_potential_energy_over_the_mean_at_O_eV": -0.25}, "trapped_electrons": {"of_the_highest_filled_level": "In with 4 O has 22% (and gains 0.69 e), Sn with 5 O has 7% (and gains 0.27 e)", "closest_of_those_metals": "In–Sn at 3.17 Å, against 3.42 in the perfect film"}}, "search": "14 relaxations at neighbouring places, 11 NEBs and 15 saddles", "ionising": "It can give electrons to the conduction band. In r²SCAN the lowest such way found has its top 0.23 eV over the start. That is only an upper bound, and has no rate, since the band lies well over its true edge at this k-point.", "hops": "None with a converged saddle and its electrons trapped all the way was found within about 3.5 eV, which doesn't show that there is none.", "notes": ["The search went on past any minimum in which its electrons stayed on the same two metals, or in the same lone pair of a Sn, Sb or Ge, and counted that as its own site."]}], "note_on_the_runs": "A run of rough relaxations has up to four, with the time of all and the steps of the longest.", "run_times": ["rough r²SCAN relaxations of a search, in our DFT code, 18 runs (154 atoms): 100 to 1,245 s each on 4 vCPUs (AMD EPYC, Intel Xeon).", "rough r²SCAN bands, with their saddles and descents, in our DFT code, 87 runs (154 atoms): 123 to 4,097 s each on 4 vCPUs (AMD EPYC, Intel Xeon).", "r²SCAN saddle search and single point, in our DFT code, 4 runs (154 atoms): 436 to 630 s each on 8 vCPUs (Intel Xeon).", "single points in HSE06, DD-PBE0, HISS, with the search for lower states, in our DFT code, 6 runs (154 atoms): 38 to 54 s each on one H100.", "HSE06 saddle search and single point, in our DFT code, 3 runs (154 atoms): 31 to 34 s each on one H100.", "r²SCAN relaxation and single point, in our DFT code, 3 runs (154 atoms): 179 to 292 s each on 8 vCPUs (AMD EPYC, Intel Xeon).", "HSE06 relaxation and single point, in our DFT code, 3 runs (154 atoms): 23 to 35 s each on one H100.", "the whole cell's rough r²SCAN force constants, by finite differences, in our DFT code, 6 runs (154 atoms): 145 to 207 s each on one H100.", "single points in r²SCAN, HSE06, DD-PBE0, HISS, with the search for lower states, in our DFT code, 5 runs (154 atoms): 38 to 56 s each on one H100."]}